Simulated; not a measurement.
{"property": "ideal tensile strength", "host": "CaO", "host_structure": "rock-salt", "load": "tension along [1 1 1]", "series": ["Ideal strengths of rock-salt CaO", "The ideal strength of rock-salt crystals in tension along [1 1 1]"], "definition": "The crystal is stretched along [1 1 1], which is z, with its atoms and the other five stresses relaxed. The x axis is along [1 -1 0]. The ideal strength is the first peak of the true stress against the engineering strain, along a path that keeps the cell's periodicity and the symmetry that the load leaves. It is an upper bound for a crystal with no defects, and real ones usually fail far below it.", "method": "r²SCAN, PBEsol and RPBE each relaxed the crystal and followed its own path, in VASP 6.6.1 (a patched build), in a cell of 2 atoms with 512 k-points and Gaussian smearing of 0.07 eV. All values are from plane waves to 600 eV and the PAW datasets Ca_sv_GW and O_GW_new. Stresses were corrected for the basis's Pulay stress. An optimiser of ours relaxed whatever the load's symmetry leaves free, until what was left should change the stress by about 1% or 0.02 GPa, though a point, even the peak, can be some 6% high where the crystal is about to give way. The highest point was then nudged, within that symmetry, and relaxed again more tightly. A fall of under 2% or 0.03 GPa isn't counted as a peak. The peak is the highest calculated point, so its strain can be off by half a step, and its stress can be about 2% low. HSE06 is a single point at r²SCAN's peak, on 216 k-points. Its stress is the slope of its energy along that path, with r²SCAN's change to the finer mesh added, so it only estimates its own peak. The runs had no spin. r²SCAN's path was tested near its highest stress, and further back if it was unstable there. The test took the phonons by finite displacements (Phonopy), at the 16 wavevectors of a supercell of 32 atoms with 20 k-points, and long waves in every direction from the elastic constants under that stress. It misses instabilities at other wavevectors, and any that has healed by that strain. Wavevectors are in the conventional cell's reciprocal vectors. A long wave's stiffness isn't given where a phonon at Γ is imaginary. Gaps are those on the k-mesh. There is no spin–orbit coupling, zero-point motion or temperature.", "known_errors": "On the cases calculated so far, the main method missed its check against published measurements, most of them taken from abstracts or at second hand: the limit in tension should be at least the strength of the best whiskers, nanowires and sheets, and was 2.4 times that at the median of 31 axes. But it was over 10% below in 5, mostly fcc metals along [1 1 0], whose measurements are themselves doubtful. Over all, the order was right in 84% of the pairs whose measurements differ by over 30%. In a sample of cases, a finer k-mesh with less smearing moved most peaks by under 1%, but several metals' by up to 7%. Where a curve pauses, the mesh can also decide whether that pause counts as the first peak, and so change the value severalfold. Single points in a second code, our DFT code, on the same structures gave most peak stresses within 2%, and all over 1 GPa within 6%. Where PBEsol's peak was estimated in the same way as HSE06's, as a test, it missed that functional's own by 1% at the median, but by over 10% in a few cases.", "peak_stress_GPa": {"r2SCAN": 55.7, "PBEsol": 53.7, "RPBE": 44.7, "HSE06": 55.7}, "agreement": "The methods span 11 GPa, or 21% of their mean size.", "strain_at_the_peak_percent": {"r2SCAN": 42.5, "PBEsol": 42.5, "RPBE": 40.0}, "how_the_path_ends": {"r2SCAN, PBEsol and RPBE": "The stress passes through a smooth peak."}, "earlier_instability": "In r²SCAN the path becomes unstable at about 17.5% strain and 34.8 GPa, which is 62% of its highest stress, by a soft phonon at q = (0, 0.5, -0.5). Beyond that the crystal would leave this path. It may fail there, or turn into a less symmetric form that carries more, which wasn't followed.", "peak_stress_over_modulus_under_this_load_r2SCAN": 0.287, "unstrained_crystal": {"space_group": "Fm-3m (225)", "conventional_cell_to_which_the_indices_refer": {"r2SCAN": {"a_ang": 4.792}, "PBEsol": {"a_ang": 4.764}, "RPBE": {"a_ang": 4.886}}, "modulus_under_this_load_from_the_elastic_constants_r2SCAN_GPa": 194, "the_same_from_a_parabola_through_the_path's_first_three_points_r2SCAN_GPa": 194, "structure_r2SCAN": {"cell_ang": [[-1.694, -0.978, 2.766], [1.694, -0.978, 2.766], [0.0, 1.956, 2.766]], "atoms_ang": ["Ca 0.000 0.000 0.000", "O 0.000 0.000 4.150"]}}, "path_r2SCAN": {"columns": ["strain_percent", "stress_GPa", "energy_meV_per_atom", "volume_change_percent", "strain_along_x_percent", "strain_along_y_percent", "the_Ca–O_bond_that_stretches_most_ang", "gap_eV"], "rows": ["0.0 | 0.0 | 0.0 | 0.0 | 0.0 | 0.0 | 2.396 | 4.2", "1.0 | 1.97 | 0.8 | 0.6 | -0.2 | -0.2 | 2.4 | 4.19", "2.5 | 4.99 | 5.3 | 1.4 | -0.5 | -0.5 | 2.408 | 4.16", "5.0 | 10.1 | 21.2 | 3.0 | -0.9 | -0.9 | 2.422 | 4.1", "7.5 | 15.4 | 47.9 | 4.7 | -1.3 | -1.3 | 2.437 | 4.03", "10.0 | 20.5 | 85.4 | 6.6 | -1.5 | -1.5 | 2.454 | 3.93", "12.5 | 25.6 | 133.2 | 8.7 | -1.7 | -1.7 | 2.473 | 3.82", "15.0 | 30.3 | 191.1 | 10.9 | -1.8 | -1.8 | 2.494 | 3.7", "17.5 | 34.9 | 258.5 | 13.1 | -1.9 | -1.9 | 2.515 | 3.48", "20.0 | 39.0 | 334.9 | 15.6 | -1.9 | -1.9 | 2.538 | 3.14", "22.5 | 42.6 | 419.3 | 18.4 | -1.7 | -1.7 | 2.563 | 2.81", "25.0 | 45.8 | 511.2 | 21.3 | -1.5 | -1.5 | 2.589 | 2.48", "27.5 | 48.4 | 609.7 | 24.6 | -1.1 | -1.1 | 2.617 | 2.18", "30.0 | 50.7 | 714.2 | 28.1 | -0.7 | -0.7 | 2.646 | 1.88", "32.5 | 52.5 | 823.8 | 31.5 | -0.4 | -0.4 | 2.675 | 1.59", "35.0 | 53.9 | 937.6 | 35.2 | 0.1 | 0.1 | 2.705 | 1.31", "37.5 | 54.8 | 1055.1 | 39.1 | 0.6 | 0.6 | 2.736 | 1.05", "40.0 | 55.4 | 1175.4 | 43.2 | 1.1 | 1.1 | 2.768 | 0.81", "42.5 | 55.7 | 1298.0 | 47.4 | 1.7 | 1.7 | 2.8 | 0.57", "45.0 | 55.5 | 1422.2 | 51.8 | 2.3 | 2.3 | 2.834 | 0.35", "47.5 | 55.2 | 1547.3 | 56.3 | 2.9 | 2.9 | 2.867 | 0.15", "50.0 | 54.4 | 1672.7 | 61.0 | 3.6 | 3.6 | 2.9 | 0.0"]}, "tests_of_stability_r2SCAN": {"columns": ["strain_percent", "lowest_phonon", "stiffness_of_the_softest_long_wave_GPa"], "rows": ["15.0 | 2.19 THz at q = (0, 0.5, -0.5) | 15.9", "17.5 | 0.30i THz at q = (0, 0.5, -0.5) | 5.3", "20.0 | 3.02i THz at Γ | –", "22.5 | 4.56i THz at Γ | –", "35.0 | 8.70i THz at Γ | –"]}, "path_PBEsol_strain_percent_and_stress_GPa": "0.0 0.0; 1.0 1.92; 2.5 4.88; 5.0 9.92; 7.5 15.0; 10.0 20.1; 12.5 25.0; 15.0 29.6; 17.5 34.1; 20.0 38.1; 22.5 41.6; 25.0 44.7; 27.5 47.2; 30.0 49.3; 32.5 51.0; 35.0 52.3; 37.5 53.2; 40.0 53.6; 42.5 53.7; 45.0 53.3; 47.5 53.0; 50.0 52.3", "path_RPBE_strain_percent_and_stress_GPa": "0.0 -0.01; 1.0 1.77; 2.5 4.46; 5.0 9.01; 7.5 13.5; 10.0 17.9; 12.5 22.1; 15.0 26.1; 17.5 29.7; 20.0 33.0; 22.5 35.7; 25.0 38.1; 27.5 40.2; 30.0 41.8; 32.5 43.0; 35.0 43.9; 37.5 44.5; 40.0 44.7; 42.5 44.6; 45.0 44.2; 47.5 43.8; 50.0 43.1", "at_the_highest_stress_r2SCAN": {"space_group": "R-3m (166)", "stresses_xx_yy_zz_yz_xz_xy_GPa_tension_positive": [-0.01, -0.01, 55.7, 0.0, 0.0, 0.0], "bonds_in_the_cell_with_their_lengths_unstrained_and_here_ang": ["6 Ca–O: 2.40 to 2.80"], "structure": {"cell_ang": [[-1.723, -0.995, 3.942], [1.723, -0.995, 3.942], [0.0, 1.989, 3.942]], "atoms_ang": ["Ca 0.000 0.000 0.000", "O 0.000 0.000 5.913"]}}, "gaps_there_on_HSE06's_mesh_eV": {"HSE06": 1.2, "r2SCAN": 0.57}, "run_times": ["r²SCAN relaxation of the crystal, in VASP (2 atoms): 82 s on 16 vCPUs (AMD EPYC).", "r²SCAN relaxations along the path, in VASP (2 atoms): 346 s on 16 vCPUs (Intel Xeon).", "HSE06 single point at the peak, in VASP (2 atoms): 225 s on 32 vCPUs (AMD EPYC).", "r²SCAN single point at the peak, in VASP (2 atoms): 18 s on 16 vCPUs (AMD EPYC).", "r²SCAN phonons and stiffness of the unstrained crystal, in VASP (32 atoms): 330 s on 32 vCPUs (AMD EPYC).", "r²SCAN phonons and stiffness of the strained crystal, in VASP, 5 runs (32 atoms): 405 to 631 s each on 32 vCPUs (AMD EPYC, Intel Xeon).", "PBEsol relaxation of the crystal, in VASP (2 atoms): 10 s on 16 vCPUs (AMD EPYC).", "PBEsol relaxations along the path, in VASP (2 atoms): 151 s on 16 vCPUs (AMD EPYC).", "RPBE relaxation of the crystal, in VASP (2 atoms): 12 s on 16 vCPUs (Intel Xeon).", "RPBE relaxations along the path, in VASP (2 atoms): 177 s on 16 vCPUs (AMD EPYC)."]}